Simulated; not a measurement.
{"series": "Local modes of C_As–H_i in zinc-blende BAs, by charge", "what_changes": "the charge", "about": "These values are gathered from the members' own records, and the series may have further members that aren't given here. A pair of members is compared in the methods that have both. The methods disagree on it if two put it in opposite orders, each by more than any stated margin, and it's otherwise too close to tell if one is within that margin. Signs are counted likewise. A percentage is null where the mean size is within the margin. Agreement between methods doesn't show that they're right.", "quantities": [{"quantity": "the harmonic wavenumber of the highest local vibrational mode of the defect's light atoms and their neighbours, in cm⁻¹", "methods_and_checks": ["Plane-wave PAW DFT in VASP, by finite displacements, in cells of 64 to 224 sites. Each method relaxes the defect itself, on one fixed lattice. A mode counts as local only outside the host's phonon bands, so a defect with none may still vibrate faster than one whose mode lies in a gap between them. Another method's value is for the mode that is highest in r²SCAN, though it may not be that method's own highest. It's r²SCAN's value times their ratio, which may be from a smaller cell or fewer k-points. A small v is a vacancy. For modes of H, r²SCAN passed a check against 43 measured lines, mostly stretches, in Si, Ge, III–V and II–VI compounds and oxides. Taking the anharmonic fundamental where one is given, it was 3.3% off on average and 12% at worst, and its changes between defects in one host were 15% off, with the right sign in all 61 that were over 3%. Ten of those stretches have only a harmonic value, which was 5% too high on average. With the same anharmonic shifts, HSE06 was about 4% off (mostly too high), PBEsol 6% (mostly too low) and RPBE 3%."], "members": [{"member": "-1", "note": "In r²SCAN it lies 196% above the host's phonon bands. The light atom with the largest share is H (91%), which is nearest to B at 1.21 Å.", "r²SCAN": 2165.0, "HSE06": 2196.0, "PBEsol": 1606.0, "RPBE": 1948.0}, {"member": "0", "note": "In r²SCAN it lies 152% above the host's phonon bands. The light atom with the largest share is H (98%), which is nearest to C at 1.23 Å and B at 1.42 Å.", "r²SCAN": 1845.0, "HSE06": 1890.0, "PBEsol": 1830.0, "RPBE": 1836.0}], "agreement": {"margin": 10.0, "all methods": {"on_each_member's_sign": {"agree": 2, "disagree": 0}, "on_each_pair's_order": {"agree": 0, "disagree": 1}}, "HSE06 against r²SCAN": {"on_each_member's_sign": {"agree": 2, "disagree": 0}, "on_each_pair's_order": {"agree": 1, "disagree": 0}, "mean_difference": 38.0, "mean_absolute_difference_as_percent_of_the_mean_size": 1.9, "mean_absolute_difference_in_changes_between_members_as_percent_of_their_mean_size": 4.4}, "PBEsol against r²SCAN": {"on_each_member's_sign": {"agree": 2, "disagree": 0}, "on_each_pair's_order": {"agree": 0, "disagree": 1}, "mean_difference": -287.0, "mean_absolute_difference_as_percent_of_the_mean_size": 14.3, "mean_absolute_difference_in_changes_between_members_as_percent_of_their_mean_size": 170.0}, "RPBE against r²SCAN": {"on_each_member's_sign": {"agree": 2, "disagree": 0}, "on_each_pair's_order": {"agree": 1, "disagree": 0}, "mean_difference": -113.0, "mean_absolute_difference_as_percent_of_the_mean_size": 5.6, "mean_absolute_difference_in_changes_between_members_as_percent_of_their_mean_size": 65.0}}}]}